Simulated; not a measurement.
{"formula": "GaCr3S5", "space_group": "P1", "property": "lattice thermal conductivity", "of": {"temperature_K": 300}, "method": {"name": "harmonic phonons by finite displacements in r²SCAN", "program": "Our DFT code for the forces and phonopy 4.13 for the interpolation, with our own scripts for the force constants and sums", "known_error": "In our tests of r²SCAN, 11 of 136 crystals with a measured structure had an imaginary mode, and in 7 crystals whose lowest mode was at 20i to 73i cm⁻¹, VASP's lay within 9 cm⁻¹ of it."}, "notes": ["Wavevectors q are in the reciprocal axes of the conventional cell.", "The remaining notes are on the crystal's structure and ground state.", "r²SCAN can choose the wrong magnetic order, or give one to a crystal that really has none."], "caution": "Some of these results are doubtful; see the notes after them.", "structure": {"cell": {"a": 3.474, "b": 9.839, "c": 10.857, "alpha": 106.14, "beta": 99.16, "gamma": 99.99}, "sites": [["Ga", "1a", 0, 0, 0], ["Ga", "1a", 0.4084, 0.3085, 0.4071], ["Cr", "1a", 0.1941, 0.6491, 0.2005], ["Cr", "1a", 0.4588, 0.3972, 0.9849], ["Cr", "1a", 0.4752, 0.5945, 0.8162], ["Cr", "1a", 0.6972, 0.1546, 0.7037], ["Cr", "1a", 0.9197, 0.7141, 0.5892], ["Cr", "1a", 0.9408, 0.9109, 0.4319], ["S", "1a", 0.0227, 0.3842, 0.1261], ["S", "1a", 0.0582, 0.7634, 0.8207], ["S", "1a", 0.1255, 0.1662, 0.551], ["S", "1a", 0.2696, 0.1454, 0.8565], ["S", "1a", 0.3363, 0.5445, 0.5843], ["S", "1a", 0.3688, 0.9131, 0.2858], ["S", "1a", 0.5152, 0.8942, 0.5973], ["S", "1a", 0.6225, 0.6559, 0.0517], ["S", "1a", 0.7713, 0.6516, 0.3526], ["S", "1a", 0.8818, 0.4141, 0.8143]], "relaxed_in": "r²SCAN", "starting_structure": "a guess, made by putting other elements into another crystal's structure, and relaxing or resizing it with learned potentials"}, "values": {"conductivity_W_per_m_K": null}, "ground_state": {"method": "r²SCAN", "program": "our DFT code", "energy_above_hull_meV_per_atom": 80, "magnetic_order": "ferrimagnetic", "kind_of_order_is_decided_in_this_method": false}, "notes_on_the_results": {"notes": ["No conductivity was calculated, since the Boltzmann equation needs every phonon to be real.", "There are imaginary modes at 4 of the 8 wavevectors that were calculated. The lowest calculated mode is 39i cm⁻¹ at q = (1/2, 0, 0). It has 99% of its kinetic energy on Ga. Ga moves furthest. So the crystal would distort at 0 K, unless zero-point motion prevents it. Heat can make such a structure stable, which harmonic phonons can't show.", "The remaining notes are on the crystal's structure and ground state.", "The crystal's relaxation began in space group C2/m with 18 atoms in the primitive cell, and didn't keep that symmetry.", "The magnetic order is undecided, since the order that was lowest in rougher runs has no final run on this structure.", "The pattern of the opposed spins is in doubt, since the order that was lowest in rougher runs seems to lack a change of structure by which the ground state gained.", "Without a U, the gap in r²SCAN of a compound with moments on an open d shell can be several times too narrow."]}, "run_times": {"this_property": ["Our DFT code, r²SCAN single point, 487 runs (spin-polarised): from 54 s (18 atoms, 192 k-points) to 5.3 min (36 atoms, 96 k-points) on 16 vCPUs, summing to 18 h.", "Our DFT code, PBEsol+U single point, 4 runs (spin-polarised): from 27 s (36 atoms, 18 k-points) to 49 s (36 atoms, 64 k-points) on 16 vCPUs (Intel Xeon), summing to 2.4 min.", "Our DFT code, PBEsol+U relaxation (36 atoms, 36 k-points, spin-polarised, 6 steps): 61 s on 16 vCPUs (Intel Xeon).", "Our DFT code, PBEsol+U single point with band energies, 3 runs (18 atoms, 132 k-points, spin-polarised): from 40 s (bands at 68 k-points) to 91 s (bands at 199 k-points) on 16 vCPUs (Intel Xeon), summing to 3.0 min.", "Our DFT code, PBEsol+U DFPT permittivity and Born charges with their ground state (18 atoms, 81 k-points, further k-points of its own for the field's response, spin-polarised): 3.1 min on 16 vCPUs (Intel Xeon).", "phonopy, phonon spectrum and thermal properties from given force constants (18 atoms): 7 s on 4 vCPUs (AMD EPYC).", "phonopy, phonon density of states from given force constants (18 atoms): 3 s on 4 vCPUs (AMD EPYC).", "Together these used 292 vCPU-hours."]}}